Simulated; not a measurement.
{"title": "O dissolved in NbO-type WN, between its sites and at its vacancies", "series": ["Light impurities in NbO-type WN, at N vacancies", "Light impurities in NbO-type WN, at W vacancies", "Light impurities in NbO-type WN, between the sites", "O in conducting nitrides, at vacancies", "O in conducting nitrides, between the sites"], "method": "Plane-wave PAW DFT in VASP 6.6.1, in a neutral periodic cell of the ideal crystal, of fixed size, with no spin–orbit coupling. The supercells have no spin, though PBEsol tested the guest's main structures for a moment. The learned potentials PET-MAD-S 1.6 and PET-OMAD-S 1.0 proposed structures and shaped the optimiser's steps, and give none of the values. r²SCAN relaxed them with quicker settings: a coarse 2×2×2 k-mesh, a smearing of 0.2 eV, a cutoff of 400 eV, and softer PAW datasets, some with fewer semicore shells. Those also gave the guest's force constants, by central differences with the host held still. Its final energies are single points at 500 eV, with the recommended or harder datasets, on a 5×5×5 mesh in the coarse mesh's density (Harris's energy), extrapolated from a smearing of 0.1 eV to none. For those each structure was given any symmetry that it had within 0.1 Å, and stretched to those datasets' lattice, which was relaxed at 800 eV. r²SCAN+rVV10, PBEsol and RPBE gave single points at those structures on the coarse mesh, stretched to each one's own lattice (for r²SCAN+rVV10 only to first order, by the pressure), and take r²SCAN's correction for the mesh and its force constants. Each relaxed its own gases and elements.", "search": "Each potential relaxed the guest from starts all over the crystal and within 2.8 Å of each vacancy, and shook the lowest forms. Forms with a neighbour of another element in the vacancy, and the guest at that neighbour's site, were also sought. r²SCAN screened the unlike low ones by single points, and relaxed the likeliest. A lower form can be missed, and the guest meets no other defect or guest. Twenty random cases were searched again, harder and from another seed but with the same potentials. They gave no lower interstitial, and one trap that was 0.04 eV lower. ", "definitions": "A solution energy is that of putting one guest atom in the crystal, in the lowest form found, and is positive where that costs energy. It's static unless it has the zero-point energies, of the guest and the gas alone. At a vacancy the guest may take the empty site or lie beside it, and the removed atom joins its own pure element (N₂ gas; body-centred cubic W), so those energies are lower in a crystal that is poor in that element, and the sites are not for one equilibrium. A binding energy is that gained when an interstitial guest meets a vacancy that is already there. A solubility is the guests per host atom in equilibrium with 1 bar of each named gas, for an ideal gas and guests that don't meet. Above about −2 it only says how far the guest's activity must fall for the solution to be dilute, and any compound that the guest forms with the host would cap it. Values at a temperature count the guest's own harmonic vibrations and its equivalent places, but not the host's vibrations, expansion, melting or changes of phase, which can be worth a decade or two. A relaxation volume is the defect's swelling of the crystal at a fixed shape: the rise in the cell's pressure times its volume, over the bulk modulus for an even scaling of the perfect crystal. A free crystal's can differ much where the crystal is anisotropic or its atoms shift under pressure, and a small one even in sign. The strain energy is roughly what the even swelling would release, and hasn't been taken off.", "known_errors": "We found no sound measurement for this sort of guest and host, so these values are unchecked. In tests, a still finer mesh moved solution and binding energies by up to 0.07 eV (6%) in eight cases, harder datasets at 600 eV by up to 0.04 eV (1%) in six, and a self-consistent density moved five solution energies by up to 0.03 eV (1%). Seventeen metals' vacancies were within 3% of a second program's. The fine mesh's own correction can be 0.6 eV (20 to 60%), so the other methods, which borrow it, aren't wholly independent. The cell's size wasn't tested. Relaxation volumes come from the coarse mesh, and were up to 12% off for five interstitials, and probably about 20% for copper's vacancy, though one doubtful test gave 50%.", "doubts": ["Some of these results are doubtful; see the notes after them."], "host": {"name": "NbO-type WN", "structure": "NbO type, which is rock salt with ordered vacancies on a quarter of both sites", "space_group": "Pm-3m (221)", "r²SCAN lattice constants, Å": [4.107, 4.107, 4.107], "r²SCAN bulk modulus, under a uniform stretch with no relaxation, GPa": 372, "supercell": "96 sites, about 12 Å or more from their images", "formation energy, eV per atom": {"r²SCAN": -0.45, "r²SCAN+rVV10": -0.51, "PBEsol": -0.54, "RPBE": -0.23}, "r²SCAN mean Bader charges, e": {"W": 1.46, "N": -1.46}}, "forms": {"as an interstitial": {"solution energy, eV": {"from O₂ gas": {"static": {"r²SCAN": -2.15, "r²SCAN+rVV10": -2.27, "PBEsol": -1.92, "RPBE": -1.29}, "with zero-point energies": {"r²SCAN": -2.11, "r²SCAN+rVV10": -2.24, "PBEsol": -1.89, "RPBE": -1.25}}, "from H₂O, leaving H₂": {"static": {"r²SCAN": 0.34, "r²SCAN+rVV10": 0.22, "PBEsol": 0.71, "RPBE": 1.07}, "with zero-point energies": {"r²SCAN": 0.12, "r²SCAN+rVV10": 0.0, "PBEsol": 0.5, "RPBE": 0.87}}}, "agreement": "r²SCAN, r²SCAN+rVV10, PBEsol and RPBE put the static solution energy from O₂ gas from -2.27 to -1.29 eV, a spread of 46% of r²SCAN's value.", "log₁₀ of the solubility in this form": {"under O₂": {"100 °C": {"r²SCAN": 24.3, "r²SCAN+rVV10": 26.0, "PBEsol": 21.3, "RPBE": 12.7}, "400 °C": {"r²SCAN": 11.5, "r²SCAN+rVV10": 12.4, "PBEsol": 9.8, "RPBE": 5.1}, "800 °C": {"r²SCAN": 5.7, "r²SCAN+rVV10": 6.2, "PBEsol": 4.6, "RPBE": 1.6}}, "under H₂O and H₂": {"100 °C": {"r²SCAN": -3.9, "r²SCAN+rVV10": -2.3, "PBEsol": -9.1, "RPBE": -14.0}, "400 °C": {"r²SCAN": -3.0, "r²SCAN+rVV10": -2.1, "PBEsol": -5.8, "RPBE": -8.6}, "800 °C": {"r²SCAN": -2.4, "r²SCAN+rVV10": -1.8, "PBEsol": -4.2, "RPBE": -5.9}}}, "r²SCAN's lowest form": {"form": "The guest is on a site of N, 0.01 Å from its centre. An atom of N (2.9 Å from the guest) lies off the sites, or shares one.", "guest's nearest atoms' distances, Å": {"W": [2.11, 2.11, 2.12, 2.12]}, "guest's Bader charge, e": -1.25, "guest's Bader volume, Å³": 10.2, "quanta of the guest's vibrations, meV": [44, 62, 67], "relaxation volume, Å³": 4.1, "strain energy of the fixed cell, eV": 0.02, "atoms around the guest (x y z from it, Å)": "W 2.11 0.00 0.00; W 0.00 2.11 0.00; W 0.18 -2.11 0.00; W -2.11 0.18 0.00; N -2.04 -2.04 0.00; N 0.01 -2.04 -2.04; N -2.04 0.01 -2.04; N 0.01 -2.04 2.04; N -2.04 0.01 2.04; N 2.05 0.01 -2.05; N 0.01 2.05 -2.05; N 2.05 0.01 2.05; N 0.01 2.05 2.05"}}, "at the N vacancy": {"lone vacancy's formation energy, eV": {"r²SCAN": 3.07, "r²SCAN+rVV10": 3.27, "PBEsol": 3.22, "RPBE": 2.43}, "solution energy, with the making of the vacancy, eV": {"from O₂ gas": {"static": {"r²SCAN": -2.19, "r²SCAN+rVV10": -2.16, "PBEsol": -2.01, "RPBE": -2.05}, "with zero-point energies": {"r²SCAN": -2.15, "r²SCAN+rVV10": -2.13, "PBEsol": -1.98, "RPBE": -2.01}}, "from H₂O, leaving H₂": {"static": {"r²SCAN": 0.3, "r²SCAN+rVV10": 0.33, "PBEsol": 0.62, "RPBE": 0.32}, "with zero-point energies": {"r²SCAN": 0.08, "r²SCAN+rVV10": 0.11, "PBEsol": 0.41, "RPBE": 0.11}}}, "binding energy, eV": {"static": {"r²SCAN": 3.1, "r²SCAN+rVV10": 3.16, "PBEsol": 3.31, "RPBE": 3.19}, "with zero-point energies": {"r²SCAN": 3.1, "r²SCAN+rVV10": 3.16, "PBEsol": 3.31, "RPBE": 3.19}}, "agreement": "r²SCAN, r²SCAN+rVV10, PBEsol and RPBE put the static binding energy from 3.10 to 3.31 eV, a spread of 7% of r²SCAN's value.", "log₁₀ of the vacancies per host atom that would trap half of the guests": {"100 °C": {"r²SCAN": -41.6, "r²SCAN+rVV10": -42.3, "PBEsol": -44.4, "RPBE": -42.8}, "400 °C": {"r²SCAN": -22.9, "r²SCAN+rVV10": -23.3, "PBEsol": -24.5, "RPBE": -23.6}, "800 °C": {"r²SCAN": -14.3, "r²SCAN+rVV10": -14.5, "PBEsol": -15.3, "RPBE": -14.7}}, "in r²SCAN": {"form": "The guest is on a site of N, 0.0 Å from its centre.", "guest's nearest atoms' distances, Å": {"W": [2.12, 2.12, 2.12, 2.12]}, "guest's Bader charge, e": -1.26, "guest's Bader volume, Å³": 10.2, "quanta of the guest's vibrations, meV": [44, 64, 64], "relaxation volume, Å³": 0.2, "strain energy of the fixed cell, eV": 0.0, "atoms around the guest (x y z from it, Å)": "W 2.12 0.00 0.00; W 0.00 2.12 0.00; W -2.12 0.00 0.00; W 0.00 -2.12 0.00; N 2.04 0.00 2.04; N -2.04 0.00 -2.04; N 0.00 2.04 2.04; N 0.00 -2.04 -2.04; N -2.04 0.00 2.04; N 0.00 -2.04 2.04; N 2.04 0.00 -2.04; N 0.00 2.04 -2.04"}}, "at the W vacancy": {"lone vacancy's formation energy, eV": {"r²SCAN": 4.09, "r²SCAN+rVV10": 4.27, "PBEsol": 4.54, "RPBE": 3.71}, "solution energy, with the making of the vacancy, eV": {"from O₂ gas": {"static": {"r²SCAN": -0.42, "r²SCAN+rVV10": -0.37, "PBEsol": 0.11, "RPBE": -0.02}, "with zero-point energies": {"r²SCAN": -0.39, "r²SCAN+rVV10": -0.33, "PBEsol": 0.15, "RPBE": 0.02}}, "from H₂O, leaving H₂": {"static": {"r²SCAN": 2.06, "r²SCAN+rVV10": 2.12, "PBEsol": 2.75, "RPBE": 2.35}, "with zero-point energies": {"r²SCAN": 1.85, "r²SCAN+rVV10": 1.9, "PBEsol": 2.54, "RPBE": 2.14}}}, "binding energy, eV": {"static": {"r²SCAN": 2.36, "r²SCAN+rVV10": 2.37, "PBEsol": 2.51, "RPBE": 2.43}, "with zero-point energies": {"r²SCAN": 2.36, "r²SCAN+rVV10": 2.36, "PBEsol": 2.5, "RPBE": 2.43}}, "agreement": "r²SCAN, r²SCAN+rVV10, PBEsol and RPBE put the static binding energy from 2.36 to 2.51 eV, a spread of 6% of r²SCAN's value.", "log₁₀ of the vacancies per host atom that would trap half of the guests": {"100 °C": {"r²SCAN": -32.4, "r²SCAN+rVV10": -32.5, "PBEsol": -34.4, "RPBE": -33.4}, "400 °C": {"r²SCAN": -18.2, "r²SCAN+rVV10": -18.3, "PBEsol": -19.3, "RPBE": -18.8}, "800 °C": {"r²SCAN": -11.7, "r²SCAN+rVV10": -11.7, "PBEsol": -12.3, "RPBE": -12.0}}, "in r²SCAN": {"form": "The guest is on a site of N, 0.07 Å from its centre. Site with no atom of its own within 0.7 Å: W (2.1 Å from the guest). An atom of N (3.0 Å from the guest) lies off the sites, or shares one.", "guest's nearest atoms' distances, Å": {"W": [2.03, 2.04, 2.06]}, "guest's Bader charge, e": -1.16, "guest's Bader volume, Å³": 11.3, "quanta of the guest's vibrations, meV": [44, 64, 68], "relaxation volume, Å³": 0.4, "strain energy of the fixed cell, eV": 0.0, "atoms around the guest (x y z from it, Å)": "W -2.03 0.02 0.00; W -0.04 2.04 0.00; W 0.02 -2.06 0.00; N -1.99 0.01 -2.05; N -1.99 0.01 2.05; N 0.07 -2.02 -2.04; N 0.07 -2.02 2.04; N 0.07 2.05 2.05; N 0.07 2.05 -2.05; N 2.11 -0.01 2.09; N 2.11 -0.01 -2.09; N 2.11 2.10 0.00"}}}, "notes_on_the_results": {"doubts": ["This crystal has empty places, and in the lowest interstitial at least one of its atoms has left its own site, which may take a high barrier. By the quicker settings, the guest in the undisturbed crystal lies about 1.5 eV higher, and would have a higher solution energy, a stronger binding to vacancies and perhaps a lower barrier, by up to that much."]}, "run_times": ["a perfect crystal, relaxed in r²SCAN in VASP, 3 runs (1 to 6 atoms): 75 to 415 s each on 32 vCPUs (AMD EPYC).", "a perfect crystal, relaxed in PBEsol in VASP, 2 runs (1 to 6 atoms): 55 to 109 s each on 32 vCPUs (AMD EPYC).", "a perfect crystal, relaxed in RPBE in VASP, 2 runs (1 to 6 atoms): 168 to 188 s each on 32 vCPUs (AMD EPYC).", "a perfect crystal, relaxed in r²SCAN+rVV10 in VASP, 2 runs (1 to 6 atoms): 73 to 269 s each on 32 vCPUs (AMD EPYC).", "a reference gas, relaxed in r²SCAN in VASP, with its vibrations, 4 runs (2 to 3 atoms): 197 to 478 s each on 16 vCPUs (AMD EPYC).", "a reference gas, relaxed in PBEsol in VASP, with its vibrations, 4 runs (2 to 3 atoms): 131 to 297 s each on 16 vCPUs (AMD EPYC, Intel Xeon).", "a reference gas, relaxed in RPBE in VASP, with its vibrations, 4 runs (2 to 3 atoms): 90 to 297 s each on 16 vCPUs (AMD EPYC, Intel Xeon).", "a reference gas, relaxed in r²SCAN+rVV10 in VASP, with its vibrations, 4 runs (2 to 3 atoms): 550 to 1,448 s each on 16 vCPUs (AMD EPYC).", "single points in r²SCAN and r²SCAN+rVV10 in VASP, with Bader charges by critic2, and r²SCAN's levels on the fine mesh, 7 runs (95 to 97 atoms): 2,081 to 4,316 s each on 32 vCPUs (AMD EPYC, Intel Xeon).", "a PBEsol single point in VASP, on the coarse mesh, 7 runs (95 to 97 atoms): 477 to 822 s each on 16 vCPUs (AMD EPYC, Intel Xeon).", "a RPBE single point in VASP, on the coarse mesh, 7 runs (95 to 97 atoms): 733 to 1,133 s each on 16 vCPUs (AMD EPYC, Intel Xeon).", "a search for forms and paths with the learned potential PET-MAD-S 1.6, which only proposes structures (97 atoms): 3,462 s on 8 vCPUs (AMD EPYC).", "a search for forms and paths with the learned potential PET-OMAD-S 1.0, which only proposes structures (97 atoms): 1,965 s on 8 vCPUs (Intel Xeon).", "the choice of the next runs, with any further paths from the learned potential PET-MAD-S 1.6, 23 runs: 4 to 502 s each on 4 vCPUs (AMD EPYC, Intel Xeon).", "a r²SCAN single point in VASP, to screen a proposed structure, 118 runs (95 to 97 atoms): 431 to 1,949 s each on 16 vCPUs (AMD EPYC, Intel Xeon).", "a r²SCAN relaxation in VASP, with the guest's force constants, 4 runs (96 to 97 atoms): 3,552 to 5,306 s each on 32 vCPUs (AMD EPYC, Intel Xeon).", "a r²SCAN search for a saddle in VASP, with the guest's force constants and a descent to its ends, 10 runs (97 atoms): 757 to 6,620 s each on 32 vCPUs (AMD EPYC, Intel Xeon).", "a r²SCAN search for a saddle in VASP, from an elastic band, with the guest's force constants and a descent to its ends, 7 runs (97 atoms): 3,354 to 19,438 s each on 32 vCPUs (AMD EPYC).", "PBEsol single points in VASP, with and without spin, 4 runs (96 to 97 atoms): 1,309 to 2,130 s each on 16 vCPUs (AMD EPYC).", "a search for single sites' forms with the learned potential PET-MAD-S 1.6, which only proposes structures, 2 runs (95 atoms): 425 to 642 s each on 4 vCPUs (AMD EPYC).", "a search for single sites' forms with the learned potential PET-OMat-S 1.0, which only proposes structures, 2 runs (95 atoms): 342 to 377 s each on 4 vCPUs (AMD EPYC).", "a r²SCAN relaxation in VASP, 2 runs (95 atoms): 1,080 to 1,667 s each on 32 vCPUs (AMD EPYC).", "a search for the guest's forms at a vacancy with the learned potential PET-MAD-S 1.6, which only proposes structures, 4 runs (96 atoms): 126 to 416 s each on 8 vCPUs (AMD EPYC, Intel Xeon).", "a search for the guest's forms at a vacancy with the learned potential PET-OMAD-S 1.0, which only proposes structures, 2 runs (96 atoms): 141 to 151 s each on 8 vCPUs (AMD EPYC)."]}